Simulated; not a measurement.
{"formula": "Sr3ZrF10", "space_group": "Cmcm", "property": "elastic stiffness", "method": {"name": "r²SCAN, from the stresses under small strains with the atoms relaxed, at 0 K", "program": "dft", "known_error": "In our tests of r²SCAN on semiconductors and insulators without moments, the bulk modulus was typically 6% from the measured one (167 crystals), and the shear modulus 4%, mostly too high (57)."}, "notes": ["The remaining notes are on the crystal's structure and ground state.", "The gap of a halide in r²SCAN is typically 25 to 35% too narrow, by our tests."], "caution": "Some of these results are doubtful; see the notes after them.", "values": {"bulk_modulus_GPa": null, "shear_modulus_GPa": null, "young_modulus_GPa": null, "poisson_ratio": null, "elastically_stable": null, "elastic_constants_GPa": null, "density_g_per_cm3": 4.67}, "structure": {"cell": {"a": 10.435, "b": 12.661, "c": 5.857}, "sites": [["Sr", "4c", 0, 0.1083, 0.25], ["Sr", "8g", 0.2162, 0.3911, 0.25], ["Zr", "4c", 0, 0.6822, 0.25], ["F", "8e", 0.1367, 0, 0], ["F", "8f", 0, 0.3989, 0.0486], ["F", "8g", 0.1693, 0.5924, 0.25], ["F", "16h", 0.1222, 0.2248, 0.5304]], "relaxed_in": "r²SCAN", "starting_structure": "a guess, made by putting other elements into another crystal's structure, and relaxing or resizing it with learned potentials"}, "ground_state": {"method": "r²SCAN", "program": "dft", "energy_above_hull_meV_per_atom": 2, "magnetic_order": "none"}, "notes_on_the_results": {"notes": ["A strain of about 1% moves atoms by up to 0.21 Å, and that cell ends about 2 meV per atom below the relaxed crystal. So the crystal is unstable, or only a small barrier keeps it from a lower structure, and there are no reliable elastic constants. Atoms of the site F3, counting that element's sites in the structure's order, move furthest, one of them roughly along c, under the strain ε₂ = +1%, ε₅ = −1.5% (x along a and y in the plane of a and b).", "A linear fit to the stresses all the same gives, in GPa, C₁₁ = 126, C₁₂ = 52.7, C₁₃ = 59.1, C₂₂ = 117, C₂₃ = 36.8, C₃₃ = 121, C₄₄ = 23.7, C₅₅ = 1.0, C₆₆ = 36.5 (atoms relaxed under strains of about 1%, x along a and y in the plane of a and b). Hill's mean of those gives a bulk modulus of 73.0 GPa and a shear modulus of 15.4 GPa. These numbers may be far off, and don't count as results.", "That fit includes the lower structure's stress, so its numbers aren't this crystal's."]}, "run_times": {"this_property": ["r²SCAN relaxation in a fixed cell for the elastic constants, 6 runs (28 atoms, 54 k-points): from 21 s to 30 s (both of those: 5 steps) on 16 vCPUs (AMD EPYC), summing to 2.5 min."]}}